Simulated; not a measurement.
{"property": "local vibrational modes of a defect", "host": "β-Si₃N₄", "formula": "Si3N4", "defect": "B on a site of Si", "symbol": "B_Si", "charge": "0", "space_group_of_the_host": "P6_3/m", "series": ["Local modes of an atom on a site of Si in β-Si₃N₄", "Local modes of B_Si in β-Si₃N₄, by charge", "Local modes of B_Si(0) across hosts"], "method": "Every value is calculated by DFT, and not measured, in the plane-wave PAW program VASP 6.6.1, and is in the meta-GGA r²SCAN unless it's under another method's name. The cell has 168 sites, on the lattice of r²SCAN in our DFT code, with one mean-value k-point, a cutoff of 500 eV and the PAW files B_GW, N_GW_new and Si. Each run began with a rough one in PBEsol. The form and spin that it starts from were the lowest at this charge in HSE06, in a search of many sites, shapes and spins in our DFT code, on an earlier build, in which this charge is stable for some Fermi levels. That leaves out states whose carrier spreads into the host's bands. Such a search misses a lower form in about 4% of cases. r²SCAN relaxed that start, and moved the light atom (B#1) by ±0.02 Å along three axes. The other force constants began as the perfect supercell's in r²SCAN, with guessed springs for new bonds. Those that a local mode needs were then calculated, by further moves along it, until at least 95% of it lay along calculated moves. That analysis is by our own code. To compare methods, r²SCAN, the screened hybrid HSE06 and the GGAs PBEsol and RPBE were each set to relax the defect in a cell of 84 sites with one k-point, and to move it there along the highest of those modes, up to three (only the highest of a degenerate set), allowing for a small change in their shape. All keep that one lattice. Each method's own would change its values. There is no dispersion term, spin–orbit coupling, temperature or zero-point expansion of the lattice.", "lab_check": "For modes of heavier atoms, r²SCAN passed a check against 45 measured lines in semiconductors, with none in an oxide. It found no mode for one. Its harmonic values of the rest were 2.0% off on average and 9% at worst, and its changes between defects in one host were 8% off, with the right sign in 269 of the 270 that were over 3%. HSE06 was about 2% off, and PBEsol and RPBE 3 to 4% too low. Over both H and heavier atoms, 45 isotope shifts were 4.6% off. Most of the measured lines were read in abstracts, reviews and tables, and no mode in a gap of the host's bands was among them.", "known_error": "Most defects' modes in such crystals differ by under 3% between this cell and a smaller one. But among those for which the smaller was given up, as here, they differed by up to 15%, and no cell larger than this one was tried. Harder PAW files at 950 eV changed 115 defects' modes by 0.5% on average and 7% at most. Moving every atom changed three defects' by at most 0.2%. A mode near a band's edge can count as local in one cell and not in another, and one can be missed if it's weakly localised, above all in a gap, or if it lies mostly on a displaced neighbour. Under 1,000 cm⁻¹ HSE06's values, which come from its forces, are now and then rough. ", "definitions": "A local mode here lies outside the perfect crystal's phonon bands (over 1% above their top, or in a gap and 2.5% clear of them), and has at least 30% of its kinetic energy on the light atoms and their neighbours. The defect's other atoms may have modes of their own, which are given apart, and only where they were calculated and lie over 2% above the bands. The point group is that of the atoms within about 3 Å of the defect, to 0.05 Å. Modes that it makes degenerate are given as one, at their mean, since the cell's shape and its k-points can split them, and can lower the point group too. Wavenumbers are harmonic unless they're called anharmonic, and are for each element's commonest isotope. Whether a mode shows in infrared absorption or Raman scattering isn't calculated. A light atom's force constants and own wavenumbers are with every other atom held, along its three principal axes, and aren't lines of a spectrum. Its quartiles are those of the wavenumbers among which its kinetic energy along that axis is shared once all atoms move. Inside the host's bands these are rough, since they rest mostly on the perfect crystal's force constants, and are no sharp lines. A small v is a vacancy.", "notes": ["A smaller cell, of 84 sites, was tried first and given up. A light atom's bond came out 1.2% off the search's."], "structure_in_r²SCAN": {"shape": "One B lies on a 4-fold site of Si, with 4 N at 1.58 to 1.72 Å.", "point_group": "Cs", "atoms_Å": {"B#1": "0.000 0.000 0.000", "N#2": "-0.249 1.559 -0.001", "N#3": "0.710 -0.480 -1.336", "N#4": "0.711 -0.479 1.337", "N#5": "-1.562 -0.712 0.000"}, "largest_force_left_eV/Å": 0.007}, "electrons_in_r²SCAN": {"net_spin_μB": 1, "moments_in_the_atoms'_spheres_μB": {"N#5": 0.47}, "least_gap_within_one_spin_at_the_k_point_eV": 0.41, "energies_of_other_net_spins_above_it_unrelaxed_with_84_sites_and_one_k_point_eV": {"3 μB": 5.47}}, "top_of_the_host's_phonon_bands_in_r²SCAN": "1121 cm⁻¹, from the force constants of a perfect cell of 168 sites. Those lack the long-range field of the longest longitudinal optical waves, which may lie higher, or in a gap. Without that field a gap among the optical bands can also close, and a mode in it then isn't listed.", "local_modes": [{"r²SCAN_wavenumber_cm⁻¹": 825, "degeneracy": 1, "lies": "in the gap between the host's phonon bands, from 735 to 854 cm⁻¹", "shares_of_its_kinetic_energy": {"B#1": 0.19, "N#4": 0.17, "N#2": 0.17, "N#3": 0.15, "N#5": 0.03}, "moves_for_a_longest_of_1": {"B#1": "0.39 -0.92 0.03", "N#2": "-0.06 0.83 0.00", "N#3": "-0.24 0.17 0.73", "N#4": "-0.27 0.19 -0.77", "N#5": "-0.06 0.33 0.00"}, "changes_of_bonds_with_those_moves": {"B#1–N#2": 1.79, "B#1–N#3": -1.2, "B#1–N#4": -1.3, "B#1–N#5": -0.1}, "isotopes_in_r²SCAN": [{"change": "¹⁰B in place of ¹¹B at B#1", "wavenumber_cm⁻¹": 832, "shift_cm⁻¹": 7.8}], "by_method_with_84_sites_and_one_k_point_cm⁻¹": {"r²SCAN": 822, "HSE06": 845, "PBEsol": 815, "RPBE": 822}, "methods'_range_as_%_of_their_mean": 3.6}, {"r²SCAN_wavenumber_cm⁻¹": 823, "degeneracy": 1, "lies": "in the gap between the host's phonon bands, from 735 to 854 cm⁻¹", "shares_of_its_kinetic_energy": {"B#1": 0.27, "N#3": 0.23, "N#4": 0.2}, "moves_for_a_longest_of_1": {"B#1": "-0.01 0.02 1.00", "N#2": "0.00 -0.02 0.16", "N#3": "0.34 -0.19 -0.71", "N#4": "-0.33 0.18 -0.67"}, "changes_of_bonds_with_those_moves": {"B#1–N#3": 1.66, "B#1–N#4": -1.6}, "direction_of_B#1's_move": "1° from the c axis", "isotopes_in_r²SCAN": [{"change": "¹⁰B in place of ¹¹B at B#1", "no_value": "It then mixes with other modes, or no longer counts as local."}], "by_method_with_84_sites_and_one_k_point_cm⁻¹": {"r²SCAN": 818, "HSE06": 846, "PBEsol": 811, "RPBE": 818}, "methods'_range_as_%_of_their_mean": 4.2}], "light_atoms_in_r²SCAN": [{"atom": "B#1", "neighbours_Å": {"N#2": 1.579, "N#3": 1.588, "N#4": 1.588, "N#5": 1.717}, "principal_axes": [{"axis": "-0.01 0.01 1.00", "force_constant_eV/Å²": 23.3, "own_wavenumber_cm⁻¹": 759, "quartiles_cm⁻¹": [690, 740, 820]}, {"axis": "-0.47 0.88 -0.01", "force_constant_eV/Å²": 22.6, "own_wavenumber_cm⁻¹": 747, "quartiles_cm⁻¹": [640, 740, 820]}, {"axis": "0.88 0.47 0.00", "force_constant_eV/Å²": 10.2, "own_wavenumber_cm⁻¹": 501, "quartiles_cm⁻¹": [350, 530, 590]}]}], "bonds_by_method_with_84_sites_and_one_k_point_Å": {"mean from B#1 to N#2, N#3 and N#4": {"r²SCAN": 1.584, "HSE06": 1.577, "PBEsol": 1.596, "RPBE": 1.594}}, "host_crystal": {"primitive_cell_Å": ["0.0000 0.0000 -2.9061", "3.8027 -6.5865 0.0000", "-7.6055 0.0000 0.0000"], "supercell_matrices": {"168 sites": [[0, 2, 1], [0, 1, -1], [-4, -1, 0]], "84 sites": [[2, 1, 0], [2, -1, -1], [-2, 0, -1]]}}, "run_times": ["r²SCAN relaxation, force constants and local modes, in VASP, in the small cell (84 atoms): 3,649 s on 16 vCPUs (AMD EPYC).", "r²SCAN relaxation, force constants and local modes, in VASP, in the main cell (168 atoms): 8,354 s on 32 vCPUs (Intel Xeon).", "r²SCAN relaxation and displacements, in VASP, in the small cell (84 atoms): 867 s on 16 vCPUs (AMD EPYC).", "HSE06 relaxation and displacements, in VASP, in the small cell (84 atoms): 1,706 s on 32 vCPUs (AMD EPYC).", "PBEsol relaxation and displacements, in VASP, in the small cell (84 atoms): 363 s on 16 vCPUs (AMD EPYC).", "RPBE relaxation and displacements, in VASP, in the small cell (84 atoms): 877 s on 16 vCPUs (AMD EPYC).", "r²SCAN single point at another spin, in VASP, in the small cell (84 atoms): 103 s on 16 vCPUs (AMD EPYC)."]}